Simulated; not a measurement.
{"material": "P2₁3 PdGa(111) on P-3m1 PtS₂(0001)", "family": "metals on semiconductors and insulators", "design": {"substrate": "PtS2", "film": "PdGa", "fit": 1}, "method": "One abrupt interface between two stoichiometric slabs in vacuum, at 0 K, with the film strained to the substrate. Indices are on the axes of each space group's standard setting. Each crystal was relaxed beforehand in r²SCAN+rVV10 in VASP. The learned potential PET-MAD ranked its faces and endings, and with D3 chose the arrangement, and but for magnetic metals and some other magnets set the film's thinning and inner displacements and each slab's far face, which DFT holds as they are. r²SCAN+rVV10 in our DFT code (PAW, 480 eV, dipole correction) relaxed up to 6 Å on each side of the interface, and the same atoms of each slab alone, for up to three pairs of endings. The values are those of the pair with the highest work of separation less the cost of its two cuts, which is the potential's less what the bare slabs gain in DFT. Band edges are those of the unstrained bulk crystals in HSE06, plus any spin–orbit shift from r²SCAN in VASP, lined up by the atoms' potentials in each slab's middle, and followed to the interface along any field there.", "check_against_measurements": {"summary": "The barriers were compared with published measurements on 249 pairs, whatever face was measured and with a pair's two barriers related by its measured gap, and were 0.45 eV off for electrons and 0.53 for holes (root mean square), with the largest misses on wide gaps. Their differences between two substrates under one metal beat predicting none, though for electrons only narrowly without the gaps of over 5 eV, but those between two metals on one substrate didn't: they were 0.44 eV off against 0.38, though 70% of those measured at 0.2 eV or more had the right sign. The works were compared with those of 62 pairs, mostly from liquid drops on ceramics or glass and then raised by 28% (the median by which the solid metals' calculated surface energies exceed their liquids' measured surface tensions), and were 0.76 J/m² too high on average, most of all on nitrides, SiC and diamond, and their differences were worse than predicting none (1.04 against 0.54 J/m²). The dipole is unchecked. Where two metals' barriers were calculated to differ by 0.65 eV or more, the measured difference was typically a third of that, so a ranking of metals is the calculation's, and may not hold in real contacts. The 25 electron barriers that were calculated at 0.6 eV or less, with 1.5 eV or more for holes, were 0.5 eV too low on average. About a fifth of the library was added after this comparison: most of its magnets, ordered alloys and semimetals, every crystal of over 24 atoms, and those with Pr, Nd or a noble gas. Eleven electron barriers with those metals, seven of them Cr's, were then 0.77 eV off, or 0.43 without Cr on BN, which was 2.2 eV too low. Three more were stopped unfinished.", "properties": {"electron barrier": {"bar": "missed, with an error in a change of substrate of 0.63 eV, against a bar of 0.40 and 1.31 for predicting no change", "least_change_taken_as_resolved": "0.65 eV"}, "hole barrier": {"bar": "missed, with an error in a change of substrate of 0.80 eV, against a bar of 0.40 and 1.71 for predicting no change", "least_change_taken_as_resolved": "0.8 eV"}}, "failed": {"a barrier's change between two metals on one substrate": "an error of 0.44 eV, against a bar of 0.40 and 0.38 for predicting no change", "work of separation": "an error in a change of 1.04 J/m², against a bar of 0.45 and 0.54 for predicting no change"}}, "known_limit": "Against measurements of liquid metals on crystals with a gap, this method's works of separation did worse than predicting no change. They are those of ideal, clean faces, and can be many times the measured ones, above all on diamond, SiC and nitrides.", "warnings": ["Nothing tests how far the two crystals would react in time, or whether this interface could be grown. Other faces, endings or oxygen contents can give very different values."], "substrate": {"formula": "PtS2", "space_group": "P-3m1", "lattice_lengths_A": [3.556, 3.556, 5.094], "face": "(0001)", "cells_in_the_ending": 1, "outer_planes_before_relaxing": "S, Pt at 1.2 Å, S at 2.5 Å", "on_the_relaxed_bare_face": "each element's outermost atom lies at a depth of 0.0 Å for S and 1.2 Å for Pt", "hse06_gap_eV": 1.2, "r2scan_rvv10_gap_without_spin_orbit_coupling_eV": 0.73, "spin_orbit_coupling_included": true, "bare_ionisation_energy_eV": 5.98, "bare_electron_affinity_eV": 4.78}, "film": {"formula": "PdGa", "space_group": "P2_13", "lattice_lengths_A": [4.889, 4.889, 4.889], "face": "(111)", "cells_in_the_ending": 1, "outer_planes_before_relaxing": "Pd₃, Ga₃ at 0.8 Å, PdGa at 1.8 Å, Pd₃ at 2.8 Å", "on_the_relaxed_bare_face": "each element's outermost atom lies at a depth of 0.0 Å for Pd and 0.5 Å for Ga", "note": "The lattice lengths are the unstrained crystal's, and the bare levels the strained film's.", "bare_work_function_eV": 4.72}, "fit": "1 cell of PdGa(111) on 4 of PtS₂(0001), with [01-1] along [11-20], in 43.8 Å² and 100 atoms; the film is strained by +2.9% and +2.9% in the plane and −2.9% along its normal", "values": {"electron_barrier_eV": 0.46, "hole_barrier_eV": 0.74, "work_of_separation_J_per_m2": 1.2, "shortest_distance_across_A": 2.38, "interface_dipole_eV": -0.52}, "standard_errors": {}, "definitions": {"electron_barrier_eV": "The substrate's conduction edge less the Fermi level.", "hole_barrier_eV": "The Fermi level less the substrate's valence edge.", "work_of_separation_J_per_m2": "The energy to part the interface into two relaxed slabs, with the film still strained.", "shortest_distance_across_A": "The shortest distance between an atom of the substrate and one of the film.", "interface_dipole_eV": "How far joining raises the film's levels against the substrate's, from where a common vacuum level puts them."}, "search": ["the learned potential PET-MAD, with D3's dispersion, relaxed 48 placings of 3 pairs of endings, and has a work of separation of 1.43 J/m² for this one", "PtS₂ ends, before relaxing and in one cell of its face, in S, Pt at 1.2 Å, S at 2.5 Å", "PdGa ends, before relaxing and in one cell of its face, in Pd₃, Ga₃ at 0.8 Å, PdGa at 1.8 Å, Pd₃ at 2.8 Å", "PdGa is chiral, and the search may have laid it in either hand"], "other_endings": ["in the same DFT with PdGa ending in PdGa, Pd₃ at 1.2 Å, Ga₃ at 2.1 Å, PdGa at 3.0 Å, which ranks 0.19 J/m² behind: electron barrier 0.54 eV, hole barrier 0.66 eV, dipole −0.80 eV and work of separation 1.08 J/m², with a bare work function of 4.52 eV for PdGa and Pd–S nearest across (its joined cell's furthest atom, of Pd, moved 0.80 Å)", "in the same DFT with PdGa ending in Ga, Pd₃ at 0.9 Å, Ga₃ at 1.8 Å, PdGa at 2.7 Å, which ranks 0.24 J/m² behind: electron barrier 0.52 eV, hole barrier 0.68 eV, dipole −0.61 eV and work of separation 0.97 J/m², with a bare work function of 4.68 eV for PdGa and Pd–S nearest across (its joined cell's furthest atom, of Ga, moved 0.26 Å)"], "bonding": "shortest distance across 2.38 Å (Pd–S, the film's atom first); contacts within 1.17 times their covalent radii and 0.7 Å of both atoms' shortest: Pd–S 6.8 per nm² at 2.38–2.39 Å", "structure": {"cell_A": [[7.112, 0.0, 0.0], [-3.556, 6.159, 0.0], [0.0, 0.0, 51.2]], "symbols": "S Pt S S Pt S S Pt S S Pt S S Pt S S Pt S S Pt S S Pt S S Pt S S Pt S S Pt S S Pt S S Pt S S Pt S S Pt S S Pt S S Pt S S Pt S S Pt S S Pt S Ga Pd Ga Ga Ga Pd Pd Pd Ga Pd Ga Ga Ga Pd Pd Pd Ga Pd Ga Ga Ga Pd Pd Pd Ga Pd Ga Ga Ga Pd Pd Pd Ga Pd Ga Ga Ga Pd Pd Pd", "substrate_atoms": 60, "positions_from_the_learned_potential_A": [[1.77, 1.02, 6.69], [3.55, 6.15, 7.93], [-0.0, 2.05, 9.14], [1.78, 1.03, 11.78], [0.0, 0.0, 13.0], [-0.0, 2.05, 14.23], [1.78, 1.03, 16.87], [0.0, 0.0, 18.09], [-0.0, 2.05, 19.32], [1.78, 1.03, 21.96], [0.0, 0.0, 23.19], [-0.0, 2.05, 24.41], [1.77, 1.02, 27.08], [7.1, 0.01, 28.32], [0.0, 2.05, 29.57], [-0.0, 4.1, 6.69], [5.33, 3.07, 7.93], [-1.78, 5.13, 9.14], [-0.0, 4.11, 11.78], [-1.78, 3.08, 13.0], [-1.78, 5.13, 14.23], [-0.0, 4.11, 16.87], [-1.78, 3.08, 18.09], [-1.78, 5.13, 19.32], [-0.0, 4.11, 21.96], [-1.78, 3.08, 23.19], [-1.78, 5.13, 24.41], [0.01, 4.09, 27.08], [-1.76, 3.08, 28.32], [-1.78, 5.19, 29.53], [5.33, 1.02, 6.69], [-0.0, 6.15, 7.93], [3.55, 2.05, 9.14], [5.33, 1.03, 11.78], [3.56, 0.0, 13.0], [3.56, 2.05, 14.23], [5.33, 1.03, 16.87], [3.56, 0.0, 18.09], [3.56, 2.05, 19.32], [5.33, 1.03, 21.96], [3.56, 0.0, 23.19], [3.56, 2.05, 24.41], [5.34, 1.03, 27.08], [0.0, 6.15, 28.27], [3.61, 2.02, 29.53], [3.55, 4.1, 6.69], [1.77, 3.07, 7.93], [1.77, 5.13, 9.14], [3.56, 4.11, 11.78], [1.78, 3.08, 13.0], [1.78, 5.13, 14.23], [3.56, 4.11, 16.87], [1.78, 3.08, 18.09], [1.78, 5.13, 19.32], [3.56, 4.11, 21.96], [1.78, 3.08, 23.19], [1.78, 5.13, 24.41], [3.56, 4.1, 27.1], [1.78, 3.06, 28.32], [1.73, 5.09, 29.53], [-0.01, 2.05, 44.51], [3.55, 0.0, 43.93], [2.89, 2.33, 43.31], [-1.7, 4.43, 43.3], [2.34, 5.56, 43.3], [0.8, 3.63, 42.61], [5.33, 1.96, 42.61], [0.96, 0.56, 42.61], [3.55, 0.0, 41.54], [3.55, 4.11, 41.41], [6.43, 0.38, 40.64], [1.77, 2.3, 40.65], [-1.11, 3.47, 40.64], [4.3, 1.66, 39.81], [-1.82, 5.98, 39.81], [1.05, 4.68, 39.81], [3.55, 4.11, 38.9], [-0.01, 2.05, 38.67], [-0.69, 4.47, 37.91], [5.35, 0.25, 37.92], [2.43, 1.43, 37.92], [-2.8, 5.77, 37.09], [1.73, 3.93, 37.09], [4.6, 2.61, 37.09], [-0.0, 2.05, 36.17], [3.55, 0.0, 36.03], [2.88, 2.42, 35.18], [-1.77, 4.36, 35.18], [2.43, 5.53, 35.18], [0.74, 3.69, 34.36], [5.32, 1.88, 34.36], [1.04, 0.59, 34.36], [-0.0, 6.16, 33.54], [3.55, 4.11, 33.27], [6.44, 0.33, 32.39], [1.82, 2.34, 32.39], [-1.16, 3.49, 32.39], [4.28, 1.64, 31.78], [-1.78, 5.97, 31.77], [1.06, 4.71, 31.77]], "relaxed_positions_A": [[1.77, 1.02, 6.69], [3.55, 6.15, 7.93], [-0.0, 2.05, 9.14], [1.78, 1.03, 11.78], [0.0, 0.0, 13.0], [0.0, 2.05, 14.23], [1.78, 1.03, 16.87], [0.0, 0.0, 18.09], [0.0, 2.05, 19.32], [1.78, 1.03, 21.96], [0.0, 0.0, 23.19], [0.0, 2.05, 24.41], [1.76, 1.02, 27.04], [7.1, 0.0, 28.28], [0.0, 2.05, 29.54], [-0.0, 4.1, 6.69], [5.33, 3.07, 7.93], [-1.78, 5.13, 9.14], [0.0, 4.11, 11.78], [-1.78, 3.08, 13.0], [-1.78, 5.13, 14.23], [0.0, 4.11, 16.87], [-1.78, 3.08, 18.09], [-1.78, 5.13, 19.32], [0.0, 4.11, 21.96], [-1.78, 3.08, 23.19], [-1.78, 5.13, 24.41], [0.02, 4.09, 27.05], [-1.77, 3.09, 28.28], [-1.78, 5.21, 29.52], [5.33, 1.02, 6.69], [-0.0, 6.15, 7.93], [3.55, 2.05, 9.14], [5.33, 1.03, 11.78], [3.56, 0.0, 13.0], [3.56, 2.05, 14.23], [5.33, 1.03, 16.87], [3.56, 0.0, 18.09], [3.56, 2.05, 19.32], [5.33, 1.03, 21.96], [3.56, 0.0, 23.19], [3.56, 2.05, 24.41], [5.34, 1.04, 27.04], [0.0, 6.16, 28.24], [3.62, 2.01, 29.52], [3.55, 4.1, 6.69], [1.77, 3.07, 7.93], [1.77, 5.13, 9.14], [3.56, 4.11, 11.78], [1.78, 3.08, 13.0], [1.78, 5.13, 14.23], [3.56, 4.11, 16.87], [1.78, 3.08, 18.09], [1.78, 5.13, 19.32], [3.56, 4.11, 21.96], [1.78, 3.08, 23.19], [1.78, 5.13, 24.41], [3.56, 4.1, 27.07], [1.78, 3.06, 28.28], [1.71, 5.09, 29.52], [-0.01, 2.05, 44.55], [3.55, 0.0, 43.97], [2.9, 2.34, 43.35], [-1.7, 4.44, 43.34], [2.34, 5.56, 43.34], [0.8, 3.64, 42.65], [5.33, 1.97, 42.65], [0.96, 0.57, 42.65], [3.55, 0.0, 41.58], [3.55, 4.11, 41.45], [6.43, 0.39, 40.68], [1.78, 2.3, 40.69], [-1.11, 3.47, 40.68], [4.3, 1.66, 39.85], [-1.82, 5.98, 39.85], [1.05, 4.68, 39.85], [3.55, 4.11, 38.94], [-0.0, 2.05, 38.71], [-0.69, 4.47, 37.95], [5.35, 0.25, 37.96], [2.43, 1.44, 37.96], [-2.8, 5.77, 37.13], [1.73, 3.94, 37.13], [4.61, 2.62, 37.13], [-0.0, 2.05, 36.2], [3.56, 0.0, 36.04], [2.89, 2.41, 35.21], [-1.77, 4.38, 35.21], [2.42, 5.52, 35.22], [0.76, 3.66, 34.38], [5.33, 1.92, 34.37], [1.0, 0.58, 34.37], [-0.0, 6.16, 33.56], [3.55, 4.11, 33.29], [6.42, 0.31, 32.42], [1.83, 2.34, 32.42], [-1.18, 3.51, 32.41], [4.28, 1.63, 31.78], [-1.79, 5.98, 31.77], [1.03, 4.7, 31.77]], "largest_force_eV_per_A": 0.013}, "run_times": ["structure search with the learned potential PET-MAD and D3 (100 atoms): 252 s on 16 vCPUs (AMD EPYC).", "r²SCAN+rVV10 potentials and edges of a bulk crystal in our DFT code (3 atoms): 4 s on 16 vCPUs (AMD EPYC).", "HSE06 band edges of a bulk crystal in our DFT code (3 atoms): 6 s on 16 vCPUs (Intel Xeon).", "r²SCAN+rVV10 relaxation of a slab in our DFT code, 7 runs (40 to 100 atoms): 51 to 1,407 s each on 16 vCPUs (Intel Xeon).", "r²SCAN+rVV10 single point of a slab in our DFT code, 7 runs (40 to 100 atoms): 66 to 624 s each on 16 vCPUs (Intel Xeon)."]}